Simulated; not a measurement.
{"formula": "Ca6PtAg", "space_group": "Amm2", "property": "Bader charges", "method": {"name": "r²SCAN, with Bader's analysis of the density", "program": "our DFT code", "known_error": "In our tests on over 100 crystals, our DFT code's and VASP's mean charges of an element differed by 0.01 e in the median, and by about 0.3 e at most, in perchlorates, where our DFT code's match a calculation with all the electrons."}, "notes": ["Sites are numbered by element in the order of the structure's list, and are given only where an element's atoms differ by 0.05 e or more.", "A Bader charge is not an oxidation state: in a salt it's usually smaller, and in an alloy it also counts how the atoms share the space.", "Our own script averages the atoms' charges, and gives any maximum of the density on a bond between two like atoms of a non-metal or metalloid to those atoms.", "Electrons between the atoms, as in an electride, count as an atom's unless the density has a maximum there.", "The values leave out spin–orbit coupling."], "structure": {"cell": {"a": 9.562, "b": 4.158, "c": 13.07}, "sites": [["Ca", "2a", 0, 0, 0], ["Ca", "2b", 0.5, 0, 0.1518], ["Ca", "4c", 0.1761, 0, 0.7327], ["Ca", "4c", 0.3043, 0, 0.4369], ["Pt", "2a", 0, 0, 0.3417], ["Ag", "2b", 0.5, 0, 0.8304]], "relaxed_in": "r²SCAN", "starting_structure": "a guess, made by putting other elements into another crystal's structure, and relaxing or resizing it with learned potentials"}, "values": {"mean_charges_e": {"Ca": 1.0, "Pt": -3.11, "Ag": -2.89}, "charges_of_unlike_sites_e": {"Ca1": 1.08, "Ca2": 1.08, "Ca3": 1.09, "Ca4": 0.83}, "mean_basin_volumes_Å3": {"Ca": 23.4, "Pt": 57.2, "Ag": 62.4}}, "ground_state": {"method": "r²SCAN", "program": "our DFT code", "energy_above_hull_meV_per_atom": 12, "magnetic_order": "none"}, "run_times": {"this_property": ["Our DFT code, r²SCAN single point with Bader charges (8 atoms, 400 k-points): 54 s on 4 vCPUs (AMD EPYC)."]}}